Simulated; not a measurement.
{"property": "how strain changes a point defect's energies", "host": "monoclinic HfO2", "formula": "HfO2", "defect": "Ba on a site of Hf paired with an interstitial Cu", "symbol": "Ba_Hf–Cu_i", "method": "Plane-wave PAW DFT, in a supercell of 144 sites with one k-point away from Γ, Gaussian smearing of 0.01 eV and no symmetry, at 0 K and without vibrations, dispersion or spin–orbit coupling. Each charge starts from its own lowest site, structure and spin, which a search of many sites, rebonded shapes and random moves had found in r²SCAN and HSE06, without strain and with an older build. HSE06 relaxed the atoms to 0.005 eV/Å without strain, and to 0.01 at each strain of the series. DD-r²SCAN and r²SCAN each moved the atoms again, without strain. Each method has its own lattice and elastic constants, and its cutoff's middle is 510 eV in HSE06, 570 eV in DD-r²SCAN and 570 eV in r²SCAN. DD-r²SCAN is a dielectric-dependent global hybrid on r²SCAN, whose 22.0% of exact exchange is the inverse of r²SCAN's optical permittivity. Each relaxed cell was searched for lower electronic states, with an open shell's net spin held. A strained one starts from the unstrained structure and magnetic order, so another form may come lower under strain. Dipoles come from the stress less the perfect supercell's, averaged over the defect's own symmetry. Charged formation energies have Kumagai and Oba's correction, with r²SCAN's static permittivity and its slope in the strain. Their dipoles take the band edge's own slope, in place of the program's estimated offset.", "known_error": "Against measurements, and as a share of their mean size, HSE06 missed the volumes of 12 dopants in Si, Ge, GaAs and diamond by 20% on average, the pressure shifts of 16 levels in Si, Ge, GaAs and InP by 19%, and the traceless dipoles of 6 defects in Si and diamond by 26%, with every clear sign right. Most of those levels' shifts are largely the band's own. No other host was checked, and so no oxide or nitride.", "definitions": "Strain and stress are positive in tension. The conventional cell's a lies along x and its b in the plane of x and y, and tensors are listed as xx, yy, zz, yz, xz and xy. The elastic dipole is minus the formation energy's slope in the strain, with the atoms' chemical potentials fixed. The relaxation volume is that energy's slope in the pressure, where 1 Å³ is 6.24 meV/GPa. It's the crystal's change of volume at a fixed number of sites. An atom's listed neighbours are only its nearest, and may leave out bonds that are over about a tenth longer. A charged defect's values depend on where its electrons go, and have the Fermi level tied to the valence band's top unless they name the conduction band. Where a strain splits either edge, dipoles and slopes take its mean, while the series takes the highest valence state and the lowest conduction one. Under biaxial strain the crystal is a film on the named plane with a free face, and under uniaxial stress a bar along the named direction with free sides, both by linear elasticity. The values hold only for the printed form and its copies under the host's symmetry. Any form on an unlike site or along an unlike bond wasn't strained, though it can lie close in energy and have slopes of the other sign.", "notes": ["By the search it can also take the charge +1, +2 and +3, at which it wasn't strained.", "All the methods share a supercell and k-point that needn't have the host's symmetry. Where an unpaired electron has nearly equal orbitals to choose from, that can pick one or turn the dipole.", "At a biaxial strain of -2% in HSE06, the charge 0 may have changed its form, as an atom moved 0.71 Å and its energy is 24 meV lower than the stresses account for.", "At a biaxial strain of -2% in HSE06, the charge -1 may have changed its form, as an atom moved 0.57 Å."], "host_crystal": {"space_group": "P2_1/c", "a_b_c_Å": {"HSE06": [5.127, 5.174, 5.302], "DD-r²SCAN": [5.102, 5.164, 5.274], "r²SCAN": [5.113, 5.182, 5.295]}, "β_in_HSE06_degrees": 99.6, "volume_per_atom_Å3": {"HSE06": 11.56, "DD-r²SCAN": 11.42, "r²SCAN": 11.53}, "bulk_modulus_GPa": {"HSE06": 209, "DD-r²SCAN": 202, "r²SCAN": 195}, "elastic_constants_in_HSE06_GPa": {"C11": 358, "C12": 180, "C13": 107, "C15": 45, "C22": 421, "C23": 174, "C25": -9, "C33": 305, "C35": 2, "C44": 97, "C46": -11, "C55": 101, "C66": 141}, "band_gap_eV": {"HSE06": 5.72, "DD-r²SCAN": 6.59, "r²SCAN": 4.59}, "gap_under_pressure_meV_per_GPa": {"HSE06": 0.4, "DD-r²SCAN": 7.8, "r²SCAN": 5.4}, "dipole_to_add_per_unit_charge_for_the_conduction_band_in_HSE06_eV": [0.9, 1.7, -2.1, 0.0, -2.7, 0.0]}, "states": [{"charge": 0, "net_spin_μB": 1, "structure_in_HSE06": {"point_group_within_0.04_Å": "1", "in_words": "One Cu lies between the sites, with 4 O at 1.90 to 1.93 Å and 2 Hf at 2.55 to 2.56 Å. One Ba has 7 O at 2.33 to 2.62 Å and 1 Cu at 3.13 Å, and lies 0.23 Å from a site of Hf, which in the perfect crystal has 7 neighbours at a mean 2.15 Å. The host's other largest moves are O by 0.45 Å, O by 0.42 Å, O by 0.33 Å and O by 0.33 Å. The largest moments, in μB, are 0.64 on Cu.", "nearest_atoms_Å": ["Cu -0.61 1.33 -0.58", "Ba 0.59 -1.31 0.60", "O -0.67 0.70 1.21", "O -0.60 2.16 -2.33", "O -1.12 2.99 0.23", "O -0.22 -0.26 -1.56", "O -1.53 -2.16 0.16", "O 1.52 -2.80 2.20", "O 1.97 -2.85 -0.78", "Hf -2.52 1.52 1.11", "O 1.85 0.07 2.31", "Hf 1.31 1.01 -2.25", "O 2.40 0.11 -0.66"]}, "Bader_charges_and_volumes_in_HSE06": "Cu +1.09 e and 8.8 Å³; Ba +1.55 e and 19.1 Å³; the perfect host's Hf +2.77 e and 9.8 Å³; the perfect host's O -1.39 e and 12.5 Å³", "elastic_dipole_eV": {"HSE06": [40.4, 34.8, 27.7, -0.5, -1.2, -7.4], "DD-r²SCAN": [40.9, 35.4, 27.0, -0.8, -0.9, -8.0], "r²SCAN": [40.3, 34.2, 26.2, -0.7, -0.3, -7.0]}, "relaxation_volume_Å3": {"HSE06": 26.1, "DD-r²SCAN": 26.6, "r²SCAN": 26.9}, "slopes_of_the_formation_energy": {"meV_per_%_of_biaxial_strain": {"(0 0 1)": {"HSE06": -501, "DD-r²SCAN": -508, "r²SCAN": -496}}, "meV_per_%_of_strain_under_uniaxial_stress": {"[1 0 0]": {"HSE06": -241, "DD-r²SCAN": -252, "r²SCAN": -247}}}}, {"charge": -1, "net_spin_μB": 0, "structure_in_HSE06": {"point_group_within_0.1_Å": "1", "in_words": "One Ba has 7 O at 2.34 to 2.60 Å and 1 Cu at 3.00 Å, and lies 0.20 Å from a site of Hf, which in the perfect crystal has 7 neighbours at a mean 2.15 Å. One Cu lies between the sites, with 4 O at 1.95 to 2.10 Å, 2 Hf at 2.50 to 2.62 Å and 1 Hf at 2.81 Å. The host's other largest moves are O by 0.44 Å, O by 0.44 Å, O by 0.40 Å and O by 0.35 Å.", "nearest_atoms_Å": ["Cu 0.78 -1.06 0.71", "Ba -0.79 1.08 -0.69", "O -0.13 0.36 1.70", "O 0.41 -2.32 2.25", "O 0.43 -0.93 -1.32", "O 2.71 -0.28 0.40", "O 1.29 2.01 -0.20", "O -1.72 2.60 -2.27", "O -2.16 2.66 0.69", "Hf 2.21 -1.80 -1.20", "O -2.07 -0.27 -2.41", "Hf -1.43 -1.23 2.10", "O -2.60 -0.32 0.54", "Hf 1.66 1.43 1.68"]}, "Bader_charges_and_volumes_in_HSE06": "Ba +1.53 e and 19.0 Å³; Cu +0.63 e and 10.1 Å³", "elastic_dipole_eV": {"HSE06": [36.9, 37.4, 23.1, 3.3, 1.2, -6.4], "DD-r²SCAN": [37.4, 37.9, 22.3, 3.3, 1.9, -6.7], "r²SCAN": [36.4, 37.0, 21.0, 3.2, 2.2, -6.3]}, "relaxation_volume_Å3": {"HSE06": 23.2, "DD-r²SCAN": 23.0, "r²SCAN": 23.0}, "relaxation_volume_with_the_Fermi_level_at_the_conduction_band_Å3": {"HSE06": 23.1, "DD-r²SCAN": 21.7, "r²SCAN": 22.1}, "slopes_of_the_formation_energy": {"meV_per_%_of_biaxial_strain": {"(0 0 1)": {"HSE06": -526, "DD-r²SCAN": -534, "r²SCAN": -526}}, "meV_per_%_of_strain_under_uniaxial_stress": {"[1 0 0]": {"HSE06": -190, "DD-r²SCAN": -195, "r²SCAN": -188}}}}, {"charge": -3, "net_spin_μB": 0, "structure_in_HSE06": {"point_group_within_0.1_Å": "1", "in_words": "One Ba has 7 O at 2.36 to 2.60 Å and 1 Cu at 2.94 Å, and lies 0.17 Å from a site of Hf, which in the perfect crystal has 7 neighbours at a mean 2.15 Å. One Cu lies between the sites, with 2 O at 1.93 to 1.99 Å, 3 Hf at 2.58 to 2.62 Å and 1 Hf at 2.78 Å. One O has 1 Cu at 1.99 Å, 2 Hf at 2.03 to 2.11 Å and 1 Ba at 2.57 Å, and lies 0.57 Å from a site of O, which in the perfect crystal has 3 neighbours at a mean 2.08 Å. The host's other largest moves are O by 0.55 Å, O by 0.39 Å, O by 0.38 Å and O by 0.30 Å.", "nearest_atoms_Å": ["O 0.72 -0.85 0.36", "Cu -0.29 0.57 1.30", "Ba -0.43 0.30 -1.63", "O 0.86 2.12 1.18", "Hf 2.21 0.51 0.54", "Hf -0.95 -1.92 1.09", "O 1.76 1.12 -1.34", "O 0.71 -1.64 -2.39", "O -1.36 1.83 -3.24", "O -1.84 1.97 -0.32", "O -1.74 -1.00 -3.40", "Hf -1.44 0.17 3.58", "O -2.27 -1.12 -0.46", "Hf -1.00 3.25 1.04"]}, "Bader_charges_and_volumes_in_HSE06": "Ba +1.52 e and 19.0 Å³; Cu -0.10 e and 12.3 Å³; O -1.31 e and 11.6 Å³", "elastic_dipole_eV": {"HSE06": [55.5, 39.5, 27.2, -1.6, 0.7, -5.0], "DD-r²SCAN": [57.7, 39.7, 29.5, -1.7, 1.0, -5.3], "r²SCAN": [55.8, 37.9, 28.3, -1.5, 1.7, -5.3]}, "relaxation_volume_Å3": {"HSE06": 30.7, "DD-r²SCAN": 33.0, "r²SCAN": 32.8}, "relaxation_volume_with_the_Fermi_level_at_the_conduction_band_Å3": {"HSE06": 30.5, "DD-r²SCAN": 29.3, "r²SCAN": 30.2}, "slopes_of_the_formation_energy": {"meV_per_%_of_biaxial_strain": {"(0 0 1)": {"HSE06": -697, "DD-r²SCAN": -689, "r²SCAN": -662}}, "meV_per_%_of_strain_under_uniaxial_stress": {"[1 0 0]": {"HSE06": -365, "DD-r²SCAN": -391, "r²SCAN": -374}}}}], "levels": [{"transition": "(0/-1)", "above_the_valence_band_eV": {"HSE06": 2.87, "DD-r²SCAN": 3.43, "r²SCAN": 2.09}, "growth_of_its_distance_from_the_valence_band_meV_per_GPa": {"HSE06": -18, "DD-r²SCAN": -22, "r²SCAN": -24}, "growth_of_its_distance_from_the_conduction_band_meV_per_GPa": {"HSE06": 18, "DD-r²SCAN": 30, "r²SCAN": 30}}, {"transition": "(-1/-3)", "above_the_valence_band_eV": {"HSE06": 5.16, "DD-r²SCAN": 5.74, "r²SCAN": 4.33}, "growth_of_its_distance_from_the_valence_band_meV_per_GPa": {"HSE06": 24, "DD-r²SCAN": 31, "r²SCAN": 31}, "growth_of_its_distance_from_the_conduction_band_meV_per_GPa": {"HSE06": -23, "DD-r²SCAN": -24, "r²SCAN": -25}}], "agreement_of_the_methods": "Each of the defect's volumes and slopes has 3 methods. Of the 15 that aren't close to zero, they agree on every sign, and their range is a median 5% of the largest size. They agree on the order of the charges' volumes.", "series_in_HSE06": {"hydrostatic_pressure": {"volume_change_%": [-1.5, 0.0, 1.5], "pressure_GPa": [3.05, 0.0, -3.16], "band_gap_eV": [5.732, 5.718, 5.723], "charge_0": {"change_in_formation_energy_meV": [498, 0, -520], "mean_distance_from_Cu_to_its_4_nearest_O_Å": [1.91, 1.914, 1.919], "mean_distance_from_Ba_to_its_6_nearest_O_Å": [2.441, 2.451, 2.465]}, "charge_-1": {"change_in_formation_energy_meV": [441, 0, -466], "mean_distance_from_Ba_to_its_7_nearest_O_Å": [2.473, 2.481, 2.494], "mean_distance_from_Cu_to_its_4_nearest_O_Å": [2.019, 2.037, 2.059]}, "charge_-3": {"change_in_formation_energy_meV": [606, 0, -592], "mean_distance_from_Ba_to_its_7_nearest_O_Å": [2.481, 2.488, 2.498], "mean_distance_from_Cu_to_its_2_nearest_O_Å": [1.956, 1.959, 1.961]}, "(0/-1)_above_the_valence_band_eV": [2.816, 2.872, 2.926], "(-1/-3)_above_the_valence_band_eV": [5.244, 5.098]}, "biaxial_strain_on_(0 0 1)": {"strain_%": [-2.0, -1.0, 0.0, 1.0, 2.0], "stress_GPa": [-8.91, -4.41, 0.0, 4.24, 8.28], "volume_change_per_unit_strain": 1.08, "band_gap_eV": [5.882, 5.782, 5.718, 5.67, 5.63], "rise_of_the_valence_top_beyond_its_mean_slope_meV": [-37, -8, 0, -7, -28], "charge_0": {"change_in_formation_energy_meV": [940, 504, 0, -498, -990], "mean_distance_from_Cu_to_its_4_nearest_O_Å": [1.916, 1.916, 1.914, 1.912, 1.911], "mean_distance_from_Ba_to_its_6_nearest_O_Å": [2.442, 2.44, 2.451, 2.463, 2.475]}, "charge_-1": {"change_in_formation_energy_meV": [1026, 535, 0, -518, -1020], "mean_distance_from_Ba_to_its_7_nearest_O_Å": [2.466, 2.47, 2.481, 2.492, 2.504], "mean_distance_from_Cu_to_its_4_nearest_O_Å": [2.115, 2.047, 2.037, 2.032, 2.031]}, "charge_-3": {"change_in_formation_energy_meV": [1513, 723, 0, -674, -1310], "mean_distance_from_Ba_to_its_7_nearest_O_Å": [2.468, 2.477, 2.488, 2.499, 2.512], "mean_distance_from_Cu_to_its_2_nearest_O_Å": [1.955, 1.957, 1.959, 1.962, 1.966]}, "(0/-1)_above_the_valence_band_eV": [2.958, 2.903, 2.872, 2.852, 2.842]}, "uniaxial_stress_along_[1 0 0]": {"strain_%": [-1.0, 0.0, 1.0], "stress_GPa": [-2.48, 0.0, 2.59], "volume_change_per_unit_strain": 0.49, "band_gap_eV": [5.737, 5.718, 5.7], "charge_0": {"change_in_formation_energy_meV": [236, 0, -246], "mean_distance_from_Cu_to_its_4_nearest_O_Å": [1.917, 1.914, 1.912], "mean_distance_from_Ba_to_its_6_nearest_O_Å": [2.448, 2.451, 2.455]}, "charge_-1": {"change_in_formation_energy_meV": [185, 0, -196], "mean_distance_from_Ba_to_its_7_nearest_O_Å": [2.479, 2.481, 2.485], "mean_distance_from_Cu_to_its_4_nearest_O_Å": [2.028, 2.037, 2.047]}, "charge_-3": {"change_in_formation_energy_meV": [360, 0, -369], "mean_distance_from_Ba_to_its_7_nearest_O_Å": [2.485, 2.488, 2.492], "mean_distance_from_Cu_to_its_2_nearest_O_Å": [1.961, 1.959, 1.957]}, "(0/-1)_above_the_valence_band_eV": [2.821, 2.872, 2.922]}}, "run_times": ["HSE06 relaxation and search for lower states of the perfect supercell, in the DFT code (144 atoms): 42 s on one H200.", "HSE06 relaxation and search for lower states, in the DFT code, 4 runs (145 atoms): 44 to 49 s each on one H100.", "HSE06 relaxations and searches for lower states under strain of the perfect supercell, in the DFT code, 2 runs (144 atoms): 76 to 92 s each on one H200.", "HSE06 relaxations and searches for lower states under strain of the perfect supercell, in the DFT code (144 atoms): 138 s on one H100.", "HSE06 relaxations and searches for lower states under strain, in the DFT code, 3 runs (145 atoms): 266 to 359 s each on one H100.", "DD-r²SCAN relaxation and search for lower states of the perfect supercell, in the DFT code (144 atoms): 56 s on one H200.", "DD-r²SCAN relaxation and search for lower states, in the DFT code, 3 runs (145 atoms): 58 to 73 s each on one H100.", "r²SCAN relaxation and search for lower states of the perfect supercell, in the DFT code (144 atoms): 178 s on 16 vCPUs (AMD EPYC).", "r²SCAN relaxation and search for lower states, in the DFT code, 3 runs (145 atoms): 302 to 482 s each on 16 vCPUs (AMD EPYC 9755, Intel Xeon 6975P-C)."]}